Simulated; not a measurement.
{"formula": "HfTa3B4", "space_group": "Pmm2", "property": "plasma frequency and Fermi velocity", "method": {"name": "r²SCAN", "program": "The DFT code and BoltzTraP2 26.3.1", "known_error": "In our tests on 28 metals, its plasma frequencies missed the measured ones by 13% in the median and were mostly too high, most of all in the magnets Fe and FeSn, at 1.7 and 2.6 times the measured."}, "notes": ["BoltzTraP2 interpolated the bands from 924 irreducible k-points. The sums over the Fermi surface are at 300 K, without spin–orbit coupling. The plasma frequency is Drude's, unscreened. All electrons are taken to have one mean free path λ, which isn't calculated. Correlations that make electrons heavier are left out."], "values": {"plasma_frequency_eV": 3.88, "rms_fermi_velocity_1e5_m_per_s": 5.7, "resistivity_times_mean_free_path_1e-16_ohm_m2": 19.9, "lowest_plasma_frequency_eV": 3.13, "highest_plasma_frequency_eV": 4.73, "resistivity_times_mean_free_path_along_best_axis_1e-16_ohm_m2": 14.2, "resistivity_times_mean_free_path_along_worst_axis_1e-16_ohm_m2": 28.7}, "structure": {"cell": {"a": 3.165, "b": 3.311, "c": 8.851}, "sites": [["Hf", "1a", 0, 0, 0], ["Ta", "1b", 0, 0.5, 0.4992], ["Ta", "1c", 0.5, 0, 0.7049], ["Ta", "1d", 0.5, 0.5, 0.2141], ["B", "1a", 0, 0, 0.2977], ["B", "1b", 0, 0.5, 0.7894], ["B", "1c", 0.5, 0, 0.4148], ["B", "1d", 0.5, 0.5, 0.9018]], "relaxed_in": "r²SCAN", "starting_structure": "a guess, made by putting other elements into another crystal's structure, and relaxing or resizing it with learned potentials"}, "ground_state": {"method": "r²SCAN", "program": "dft", "energy_above_hull_meV_per_atom": 1, "magnetic_order": "none"}, "notes_on_the_results": {"notes": ["The plasma frequency is 4.73 eV along a, 3.61 along b and 3.13 along c, with a root mean square of 3.88. On their own k-mesh, these sums have 0.21 states per eV and atom at the Fermi level.", "The resistivity times λ is 14.2 × 10⁻¹⁶ Ω m² along a, 22.0 along b and 28.7 along c, with a harmonic mean of 19.9."]}, "run_times": {"this_property": ["r²SCAN single point with band energies (8 atoms, 486 k-points, bands at 150 k-points): 21 s on 4 vCPUs (AMD EPYC).", "r²SCAN single point with band energies, 4 runs (8 atoms, 486 k-points): from 12 s (bands at 320 k-points) to 14 s (bands at 360 k-points) on 16 vCPUs (AMD EPYC), summing to 51 s.", "BoltzTraP2, band interpolation and Boltzmann transport, 3 runs (8 atoms, 5 bands): from 6 s (150 irreducible k-points) to 15 s (924 irreducible k-points) on 4 vCPUs (Intel Xeon), summing to 27 s.", "Together these used 17 vCPU-minutes."]}}